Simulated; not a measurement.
{"title": "Ordered monolayers of R–SO₃H (R = octyl) on bare Au(111)", "method": "Plane-wave PAW DFT in VASP 6.6.1, at 0 K with no vibrations. rev-vdW-DF2 relaxed the structures, and r²SCAN+rVV10, optB88-vdW and BEEF-vdW are single points on those. The three vdW-DFs use VASP's recommended PAW datasets at 500 eV, and r²SCAN+rVV10 harder ones at 600 eV. The single points have real-space projectors, a dipole correction and on a metal a finer mesh of k-points than the relaxations. Smearing is Gaussian, of 0.15 eV on a metal and otherwise 0.03, and energies are extrapolated to none. At each density, rigid molecules with extended chains were packed from random starts, the learned potential PET-MAD-S with D3 relaxed and varied the best of those, and DFT relaxed the lowest few. The free molecule is the lowest of up to four conformers, with its chain extended.", "known_errors": "This kind of calculation missed our marks against measured monolayers, each of which was compared at its measured density, or else at the one with the lowest energy per molecule. For 33 layers the change of work function was off by 0.5 to 0.6 eV (69 to 87%, by the functional), mostly too negative, which is about as poor as guessing one value. Only 8 of those were measured from a clean face, and there rev-vdW-DF2 was off by 0.4 eV (56%). The tilts of 22 were off by 23° (109%), mostly too large. The thicknesses of 13 were off by 18%, and the densities of 18 by 19%, both mostly too small. The energies are unchecked. A second, harder search of 55 random layers found a packing over 0.1 eV lower for 3 of them, by up to 0.3 eV (16%). It moved their changes of work function, which depend strongly on the packing, by about 0.14 eV (12%) on average, and by up to 1.6 eV. Finer k-points moved 16 layers' energies by at most 0.02 eV (0.3% on average). The layer is a perfect crystal with at most three molecules in its cell, on a flat face. So small a cell can space the heads unevenly, which overstates a layer's crowding. A real layer has disordered chains, domains and pinholes, and may rebuild the face, as thiolates do on Cu, Ag and Au by binding adatoms. The search started from the stated form of the head, with acidic protons free to move, so another form may be lower. No barrier to forming the layer, or to its falling apart, was calculated. The energies leave out the entropy that a gas loses on binding, and any solvent, so they don't by themselves say which density forms. ", "face": {"name": "bare Au(111)", "made": "The slab was cut from the bulk crystal, with 4 atomic layers. The lowest 2 are held at the bulk's places. It keeps the lattice constants of r²SCAN+rVV10, and was relaxed again in each layer's own cell.", "caveat": "The slab lacks the real face's herringbone reconstruction."}, "molecule": {"formula": "C₈H₁₈O₃S", "smiles": "OS(=O)(=O)CCCCCCCC", "R": "octyl"}, "equation": "R–SO₃H → RSO₃* + ½ H₂", "notation": "* marks what is on the face, and a negative energy is downhill from the clean face and the gas. A tilt is from the face's normal, and the thickness runs from the clean face's highest atom to each molecule's highest, both other than H, and is averaged over the cell's molecules. The change of work function is that of the vacuum level over the face, against that under the slab.", "layers": [{"molecules_per_nm²": 4.58, "area_per_molecule_Å²": 21.8, "molecules_in_the_cell": 1, "k_points": "9×9", "energy_of_the_equation_per_molecule_eV": {"rev-vdW-DF2": -0.73, "r²SCAN+rVV10": -0.93, "optB88-vdW": -1.12, "BEEF-vdW": -0.28}, "energy_per_area_in_rev-vdW-DF2_eV_per_nm²": -3.4, "change_of_work_function_eV": {"rev-vdW-DF2": -1.51, "r²SCAN+rVV10": -1.36, "optB88-vdW": -1.46, "BEEF-vdW": -1.24}, "work_function_of_the_clean_slab_eV": {"rev-vdW-DF2": 5.44, "r²SCAN+rVV10": 5.25, "optB88-vdW": 5.46, "BEEF-vdW": 5.34}, "tilt_of_each_tail_degrees": [38], "thickness_Å": 11.3, "gauche_bonds_within_the_cell's_tails": 0, "each_molecule's_bonds_to_the_face_Å": ["O–Au 2.27, O–Au 2.35"], "packings_relaxed_with_the_potential": 62, "DFT's_other_packings_above_it_eV_per_molecule": [0.0, 0.2]}, {"molecules_per_nm²": 3.92, "area_per_molecule_Å²": 25.5, "molecules_in_the_cell": 2, "k_points": "4×9", "energy_of_the_equation_per_molecule_eV": {"rev-vdW-DF2": -0.68, "r²SCAN+rVV10": -0.84, "optB88-vdW": -1.04, "BEEF-vdW": -0.27}, "energy_per_area_in_rev-vdW-DF2_eV_per_nm²": -2.7, "change_of_work_function_eV": {"rev-vdW-DF2": -0.22, "r²SCAN+rVV10": -0.06, "optB88-vdW": -0.19, "BEEF-vdW": 0.04}, "work_function_of_the_clean_slab_eV": {"rev-vdW-DF2": 5.49, "r²SCAN+rVV10": 5.3, "optB88-vdW": 5.51, "BEEF-vdW": 5.39}, "tilt_of_each_tail_degrees": [47, 41], "thickness_Å": 10.4, "gauche_bonds_within_the_cell's_tails": 0, "each_molecule's_bonds_to_the_face_Å": ["O–Au 2.31, O–Au 2.32", "O–Au 2.26, O–Au 2.30"], "packings_relaxed_with_the_potential": 80, "DFT's_other_packings_above_it_eV_per_molecule": [0.09, 0.11]}, {"molecules_per_nm²": 3.43, "area_per_molecule_Å²": 29.1, "molecules_in_the_cell": 1, "k_points": "7×8", "energy_of_the_equation_per_molecule_eV": {"rev-vdW-DF2": -0.64, "r²SCAN+rVV10": -0.77, "optB88-vdW": -1.0, "BEEF-vdW": -0.28}, "energy_per_area_in_rev-vdW-DF2_eV_per_nm²": -2.2, "change_of_work_function_eV": {"rev-vdW-DF2": 0.64, "r²SCAN+rVV10": 0.82, "optB88-vdW": 0.69, "BEEF-vdW": 0.88}, "work_function_of_the_clean_slab_eV": {"rev-vdW-DF2": 5.46, "r²SCAN+rVV10": 5.26, "optB88-vdW": 5.48, "BEEF-vdW": 5.35}, "tilt_of_each_tail_degrees": [50], "thickness_Å": 9.6, "gauche_bonds_within_the_cell's_tails": 0, "each_molecule's_bonds_to_the_face_Å": ["O–Au 2.25, O–Au 2.32"], "packings_relaxed_with_the_potential": 80, "DFT's_other_packings_above_it_eV_per_molecule": [0.0, 0.04]}], "between_the_densities": {"molecules_per_nm²_with_the_lowest_energy_per_molecule": {"rev-vdW-DF2": 4.58, "r²SCAN+rVV10": 4.58, "optB88-vdW": 4.58, "BEEF-vdW": 4.58}, "one_density_is_within_0.05_eV_of_the_lowest_in_every_method": true, "energy_of_each_added_molecule_eV": {"from 3.43 to 3.92 per nm²": {"rev-vdW-DF2": -1.0, "r²SCAN+rVV10": -1.3, "optB88-vdW": -1.3, "BEEF-vdW": -0.2}, "from 3.92 to 4.58 per nm²": {"rev-vdW-DF2": -1.1, "r²SCAN+rVV10": -1.5, "optB88-vdW": -1.6, "BEEF-vdW": -0.4}}, "note": "An added molecule's energy is a small difference between two layers, which magnifies their errors several times."}, "structure_of_one_layer": {"molecules_per_nm²": 4.58, "cell_Å": [[-0.0, 5.022, 0.0], [-4.349, -2.511, 0.0], [0.0, 0.0, 42.0]], "atoms_Å": ["Au -2.90 1.67 1.00 held", "Au -1.45 0.84 3.37 held", "Au -0.01 0.00 5.76", "Au -2.90 1.68 8.08", "Au -1.45 -0.84 1.00 held", "Au 0.00 3.35 3.37 held", "Au -2.90 -0.01 5.75", "Au -1.44 -0.85 8.15", "Au 0.00 1.67 1.00 held", "Au -2.90 -1.67 3.37 held", "Au -1.45 2.51 5.76", "Au -0.02 1.66 8.12", "O -2.96 1.48 10.34", "S -2.99 0.09 10.88", "O -4.19 -0.67 10.45", "O -1.73 -0.64 10.70", "C -3.24 0.38 12.63", "C -2.19 1.30 13.23", "C -2.58 1.73 14.65", "C -1.58 2.69 15.29", "C -2.03 3.16 16.68", "C -1.05 4.11 17.36", "C -1.51 4.57 18.74", "C -0.52 5.51 19.43", "H -4.25 0.83 12.68", "H -3.28 -0.62 13.11", "H -2.07 2.18 12.58", "H -1.21 0.78 13.24", "H -2.71 0.84 15.29", "H -3.58 2.22 14.61", "H -1.44 3.57 14.64", "H -0.59 2.20 15.37", "H -2.19 2.28 17.33", "H -3.02 3.65 16.60", "H -0.06 3.62 17.45", "H -0.88 5.00 16.71", "H -2.49 5.08 18.64", "H -1.69 3.69 19.37", "H -0.89 5.83 20.42", "H 0.45 5.01 19.58", "H -0.34 6.41 18.83"]}, "run_times": ["rev-vdW-DF2 relaxation of a molecule in VASP, with the learned potential PET-MAD-S choosing the steps, 2 runs (30 atoms): 287 to 395 s each on 32 vCPUs (AMD EPYC).", "single points of a molecule in VASP, in rev-vdW-DF2, optB88-vdW, BEEF-vdW (30 atoms): 355 s on 32 vCPUs (AMD EPYC).", "single points of a molecule in VASP, in r²SCAN+rVV10 (30 atoms): 346 s on 32 vCPUs (AMD EPYC).", "rev-vdW-DF2 relaxation of a molecule in VASP, with the learned potential PET-MAD-S choosing the steps (2 atoms): 160 s on 8 vCPUs (AMD EPYC).", "single points of a molecule in VASP, in rev-vdW-DF2, optB88-vdW, BEEF-vdW (2 atoms): 206 s on 8 vCPUs (AMD EPYC).", "single points of a molecule in VASP, in r²SCAN+rVV10 (2 atoms): 183 s on 8 vCPUs (AMD EPYC).", "search over packings with the learned potential PET-MAD-S and D3, 2 runs (41 to 45 atoms): 165 to 197 s each on 16 vCPUs (AMD EPYC, Intel Xeon).", "rev-vdW-DF2 relaxation in VASP, with the learned potential PET-MAD-S choosing the steps, 14 runs (12 to 45 atoms): 494 to 2,637 s each on 16 vCPUs (AMD EPYC, Intel Xeon).", "single points in VASP, in rev-vdW-DF2, optB88-vdW, BEEF-vdW, 7 runs (12 to 45 atoms): 998 to 2,439 s each on 16 vCPUs (AMD EPYC, Intel Xeon).", "single points in VASP, in r²SCAN+rVV10, 6 runs (12 to 86 atoms): 1,267 to 5,389 s each on 32 vCPUs (AMD EPYC, Intel Xeon).", "single points in VASP, in rev-vdW-DF2, with spin, 2 runs (41 to 45 atoms): 529 to 562 s each on 16 vCPUs (Intel Xeon).", "search over packings with the learned potential PET-MAD-S and D3 (86 atoms): 479 s on 32 vCPUs (AMD EPYC).", "rev-vdW-DF2 relaxation in VASP, with the learned potential PET-MAD-S choosing the steps, 4 runs (86 atoms): 1,001 to 4,651 s each on 32 vCPUs (AMD EPYC, Intel Xeon).", "single points in VASP, in rev-vdW-DF2, optB88-vdW, BEEF-vdW (86 atoms): 2,811 s on 32 vCPUs (Intel Xeon).", "single points in VASP, in rev-vdW-DF2, with spin (86 atoms): 1,193 s on 32 vCPUs (AMD EPYC)."]}